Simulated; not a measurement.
{"formula": "VFe2Pt6", "space_group": "Fmmm", "property": "magnetocrystalline anisotropy and orbital moments", "method": {"name": "r²SCAN with spin–orbit coupling, in the projected form, by second variation, summed by tetrahedra", "program": "dft", "known_error": "On 20 ferromagnetic metals in our tests, given their measured structures and orders, it had the measured easy direction for 16 and the anisotropy constant within a factor of two for 10, but another order can reverse its sign. r²SCAN has no unique form for spins that can tilt. On 60 random magnets with small cells, in the DFT code but with smearing, older PAW data and coarser k-meshes, the spin–orbit part in its multicollinear form, which we trust less, differed from the projected form's by a median of 21%, and had the other sign for 6. In the projected form, second variation came within 10% of self-consistent runs for 56 of the 58 of those that had both."}, "notes": ["In the calculated order, spins are opposed in all of the Fe–V pairs at 2.73 Å and in none of the Fe–Fe pairs at 2.78 Å. The real crystal's pattern can be another.", "The anisotropy field is 2K/M, the magnetic hardness is √(K/μ₀M²), and the bound on the energy product is for a coercivity as large as that field.", "With so heavy an element, second variation can be a third off a self-consistent result.", "The anisotropy is for 0 K, and includes the dipolar energy. We haven't tested the orbital moments against measurements.", "An element's sites are numbered as they come in the structure.", "The remaining notes are on the crystal's structure and ground state.", "r²SCAN can give a metal moments that are too large, or that the real one lacks, and can choose the wrong order."], "values": {"anisotropy_constant_MJ_per_m3": 2.11, "anisotropy_energy_meV_per_magnetic_atom": 0.57, "easy_axis": "c", "hard_axis": "b", "direction_is_clear_of_the_k_point_error": true, "anisotropy_field_T": 9.7, "magnetic_hardness_parameter": 2.97, "bound_on_the_energy_product_kJ_per_m3": 60, "spin_magnetisation_T": 0.55, "orbital_moments_μB": {"spins along c": {"V": 0.079, "Fe": 0.04, "Pt1": 0.057, "Pt2": 0.058}, "spins along a": {"V": 0.073, "Fe": 0.046, "Pt1": 0.057, "Pt2": 0.058}}}, "structure": {"cell": {"a": 3.88, "b": 11.49, "c": 11.658}, "sites": [["V", "4a", 0, 0, 0], ["Fe", "8i", 0, 0, 0.3355], ["Pt", "8h", 0, 0.3431, 0], ["Pt", "16m", 0, 0.1566, 0.1667]], "relaxed_in": "r²SCAN", "starting_structure": "a guess, made by putting other elements into another crystal's structure, and relaxing or resizing it with learned potentials"}, "ground_state": {"method": "r²SCAN", "program": "dft", "energy_above_hull_meV_per_atom": 0, "magnetic_order": "ferrimagnetic"}, "notes_on_the_results": {"notes": ["Spin–orbit coupling is added to the collinear state by second variation. In r²SCAN the spin moments within atomic spheres are V −1.53, Fe 3.33, Pt1 0.21, Pt2 0.24 μB. The magnetic atoms are taken to be those of V and Fe.", "The easiest direction is c. Spins along a cost 0.57 meV per magnetic atom more, and along b, the hardest, 1.59. The barrier between the first two is K = 2.11 MJ/m³, to within about 0.19 from the k-points and how they are summed.", "In meV per magnetic atom, the energy along a less that along c is made of +0.56 from spin–orbit coupling in second variation with smearing, +0.02 from removing the smearing and −0.01 from the dipolar fields between the atoms (without a sample's shape). Half the change in each element's spin–orbit energy is V −0.04, Fe −0.04, Pt +0.39. That splits what two elements cause together equally between them, and would add up to the first part if second order were exact. Here the shares add up to +0.30, which is far from it, so they are at best a rough guide to which element causes the anisotropy.", "Orbital moments are means over a site's atoms, projected on orthogonalised (Löwdin) atomic orbitals, in second variation, and positive where parallel to the atom's spin.", "The dipolar part is summed over the spin density of the run without spin–orbit coupling. It leaves out each atom's field on itself, taking an atom to be all the points that lie nearest to it.", "In its projected form, r²SCAN sees the spin density only along the direction that is being tested, so a tilt of the spins away from that direction has no exchange field.", "The finest k-mesh has 10,125 points. The directions' energies are summed on it by tetrahedra, which have no smearing but converge more slowly with the k-mesh. The density, the spin and orbital moments and the elements' shares have a Gaussian smearing of 0.1 eV. The PAW data and the cutoff, of 627 eV, are the defaults of the DFT code."]}, "run_times": {"this_property": ["r²SCAN single point (9 atoms, 375 k-points, spin-polarised): 42 s on 4 vCPUs (Intel Xeon).", "NumPy and SciPy, dipolar sum over the spin density: 7 s on 4 vCPUs (Intel Xeon).", "r²SCAN single point with force-theorem magnetic anisotropy, continued from the converged state, 2 runs (9 atoms, 375 k-points, spin-polarised): 7.2 min (3,000-point k-mesh for the non-self-consistent bands) and 14 min (10,125-point k-mesh for the non-self-consistent bands) on 4 vCPUs (Intel Xeon).", "Together these used 89 vCPU-minutes."]}}